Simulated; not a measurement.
{"capacitor": "A film of wurtzite AlN (0001), 8 cation planes thick, at the polar bulk's lattice, between WSi₂(110) electrodes, polarised upwards, with one N moved from the film's outermost layer into the electrode at the bottom face", "model": "It's a periodic stack at 0 K, which starts as one domain with abrupt, coherent interfaces, though the search may move their outermost anions. One slab of the electrode joins the film's top to the next image's bottom, which shorts the capacitor. The cell's area is 74.9 Å², each plane has 9 of the film's cations, and the electrodes are strained onto it. Unless a change is named, the film starts stoichiometric, in whole bilayers. Polarisation is counted from the flat, layered form's, so it points to the metal-polar face.", "method": "Plane-wave PAW DFT in VASP 6.6.1 at 520 eV, with 2 irreducible k-points, Gaussian smearing of 0.15 eV and no spin. For each face the learned potential PET-MAD proposed structures, from a basin-hopping search of the registry and the outermost atoms' places, at one orientation of the electrode. Where it found several low ones, they were ranked by three DFT steps each, in a film of 6 cation planes whose middle was held as in the bulk. The whole stack's atoms and its third cell vector were then relaxed in r²SCAN+rVV10, with PET-MAD proposing the steps. Every other method is a single point on that structure. In that relaxed stack PET-MAD tried 9 anions to take and 24 places for the atom. After three DFT steps its best starts had 0.07 eV and 0.00 eV over the one that was relaxed in r²SCAN+rVV10, as a neutral cell. The defect repeats every 75 Å² (1.3×10¹⁴ cm⁻²), with its nearest image 9.3 Å away. A defect can trade electrons with the electrodes, and a charged one is then a sheet of charge, which can cost more than a dilute one would. No atom enters or leaves the cell. Where atoms took each other's sites, the defect is given where it ended. The emptied site is carried with the cation planes beside it. The bands' shifts are those of the electrostatic potential at the cations. A barrier is the distance from the Fermi level to the film's band edge, extrapolated to its outermost cations along the straight line of the electrostatic potential at its middle's atoms, whose slope is the field. In a polar (001) fluorite that line is fitted with a tail from each face, which falls to 31% a plane, so its field is the one that the middle would have without the faces' distortions. r²SCAN+rVV10's edges are those of a crystal that repeats the film's middle, on a Γ-centred mesh and without spin–orbit coupling. A layer's offset is null where it lacks a fifth or more of the bulk's anions.", "known_errors": "These energies have no measured values to be checked against. Faces of nearly the same energy can have very different barriers, and the search can miss a lower one. Between HfO₂, Hf₀.₅Zr₀.₅O₂ and ZrO₂ on one electrode, beyond the usual shift between those films, 30% of the barriers differed by over 0.25 eV (14% of their mean), and the worst by 2.5 eV, which can reverse the change on switching. So such a difference may come from the face that was found, and not from the film or electrode.", "numerical_checks": "The relaxation took 10 DFT points, and left a largest force of 0.026 eV/Å. A single point with spin ended with no moment over 0.05 µB.", "the_film's_bulk": {"lattice": "stress-free", "atoms_in_its_cell": 4, "that_cell's_r²SCAN+rVV10_edges_A": [3.101, 3.101, 4.968], "angles_deg": [90.0, 90.0, 120.0], "gaps_eV": {"r²SCAN+rVV10": 4.93, "PBEsol": 4.22, "LDA": 4.32, "RPBE": 4.34, "TASK": 6.01, "HSE06": 5.67}, "the_polar_phase's_r²SCAN+rVV10_polarisation_across_the_film_uC_per_cm2": 135.2, "its_PBEsol_optical_permittivity": 4.7}, "the_electrodes": {"crystal": "tetragonal WSi₂", "face": "WSi₂(110)", "r²SCAN+rVV10_bulk_a_b_c_A": [3.205, 3.205, 7.793], "principal_strains_to_fit_the_film_percent": [3.4, 2.6], "atomic_planes": 5, "atoms_in_its_first_plane": {"W": 4, "Si": 8}}, "energy_to_make_it_eV": {"r²SCAN+rVV10": 3.17, "PBEsol": 2.84, "LDA": 2.9, "RPBE": 2.82, "the_methods_agree_in_sign": "yes", "PBEsol_on_a_finer_k-mesh": 2.77}, "without_the_defect": {"outcome": "It stays polar, with 101% of the bulk's polarisation across its middle.", "r²SCAN+rVV10_barriers_at_the_bottom_and_top_eV": {"for_electrons": [2.69, 3.01], "for_holes": [2.25, 1.93]}, "r²SCAN+rVV10_upward_field_MV_per_cm": 1.8}, "r²SCAN+rVV10_surroundings": {"the_emptied_site": {"height_above_the_bottom_cation_plane_A": -0.76, "its_nearest_atoms_before_A": "Al 1.90; Al 1.91; Al 1.95; Si 2.25; W 2.59; N 2.94", "and_after_A": "Al 1.89; Al 1.93; Al 2.07; Si 2.28; W 2.35; N 2.95; N 2.97"}, "the_moved_or_added_atom": {"height_above_the_bottom_cation_plane_A": -3.66, "its_nearest_atoms_A": "Si 1.79; Si 1.86; W 1.95; W 2.26; Si 2.76; Si 2.96; N 2.98", "Bader_charge_e": -1.89, "depth_past_the_electrode's_first_plane_of_metal_A": 0.91}, "electrons_that_the_electrode's_own_atoms_gain_at_the_bottom_and_top_by_Bader": [-0.9, 0.06], "cation_planes_from_the_bottom": {"height_A": [0.0, 2.49, 4.98, 7.46, 9.95, 12.44, 14.93, 17.45], "cations'_offset_above_their_layer's_anions_A": [0.56, 0.59, 0.59, 0.59, 0.59, 0.59, 0.59, 0.63], "that_offset_in_the_bulk_A": [0.59, 0.59, 0.59, 0.59, 0.59, 0.59, 0.59, 0.59], "states_at_the_Fermi_level_per_eV_and_cation": [0.0032, 0.00024, 2.4e-05, 7e-06, 3.2e-05, 0.00045, 0.0046, 0.013], "cations'_mean_Bader_charge_e": [2.25, 2.4, 2.4, 2.4, 2.4, 2.4, 2.4, 2.27], "that_offset_without_the_defect_A": [0.57, 0.59, 0.59, 0.59, 0.59, 0.59, 0.59, 0.62], "the_defect's_shift_of_the_bands_against_the_Fermi_level_eV": [-0.19, -0.09, -0.07, -0.06, -0.05, -0.05, -0.04, -0.03]}}, "r²SCAN+rVV10_structure": {"formula": "Al72N72W20Si40", "cell_A": [[9.302, 0.0, 0.0], [-4.651, 8.056, 0.0], [-0.432, 0.556, 31.854]], "only_these_atoms_are_printed": "those within 4.5 Å of the defect", "the_emptied_site_x_y_z_A": [-1.53, 6.3, -0.76], "atoms_x_y_z_A": "Si 4.66 2.05 -7.43; Si 2.32 0.74 -7.41; W -0.01 7.43 -7.40; W 5.81 1.41 -5.29; Si 1.25 6.75 -5.27; W 1.19 1.36 -5.23; Si 3.45 2.76 -5.22; Si 5.84 4.08 -5.21; W -1.16 5.42 -5.20; Si -3.48 6.78 -5.14; Si 3.45 0.05 -5.09; Si 8.13 0.06 -5.06; Si -1.17 2.64 -5.05; N 4.55 0.49 -3.66; Si 0.12 4.91 -3.16; Si 4.63 4.72 -3.10; Si 4.62 2.18 -3.07; W 4.63 7.18 -3.01; W 2.42 3.46 -3.00; W 6.86 3.38 -2.98; Si -2.27 6.03 -2.90; Si 2.35 6.05 -2.89; Si 1.33 1.14 -2.31; W 0.01 7.15 -2.30; Si 7.88 1.09 -2.26; Si -0.05 3.05 -2.02; N 4.63 0.77 -0.69; N 1.43 6.32 -0.63; N 6.22 3.55 -0.62; N 4.63 6.33 -0.62; N 1.56 0.90 -0.49; N -0.03 3.52 -0.32; Al 4.61 2.65 -0.17; Al 6.08 5.31 -0.08; Al -1.55 8.03 0.01; Al -0.04 5.36 0.02; Al 4.64 8.04 0.05; Al 6.18 0.01 0.06; Al 7.65 2.69 0.15; N 6.16 5.36 1.84; N -1.58 8.03 1.89; N -0.04 5.37 1.91; N 1.52 8.05 1.93; Al -1.60 6.25 2.48; Al 4.61 0.90 2.48; Al 1.52 6.25 2.48"}, "notes_on_the_results": {"doubts": ["In this stack, the bottom electrode's plane 1, counted from the film, rearranged, with atoms 0.6 Å (rms) from its crystal's sites.", "In the capacitor that it's compared with, the bottom electrode's plane 1, counted from the film, rearranged, with atoms 0.7 Å (rms) from its crystal's sites."]}, "run_times": ["r²SCAN+rVV10 relaxation of the film's bulk crystal in VASP (4 atoms): 126 s on 32 vCPUs (AMD EPYC).", "r²SCAN+rVV10, PBEsol, LDA, RPBE, TASK band edges of the film's bulk crystal in VASP (4 atoms): 22 s on 32 vCPUs (AMD EPYC).", "HSE06 band edges of the film's bulk crystal in VASP (4 atoms): 49 s on 32 vCPUs (AMD EPYC).", "r²SCAN+rVV10 Berry phases and PBEsol optical permittivity of the film's bulk crystal in VASP (4 atoms): 206 s on 32 vCPUs (Intel Xeon).", "r²SCAN+rVV10 relaxation of an electrode's bulk crystal in VASP (6 atoms): 1,018 s on 16 vCPUs (AMD EPYC).", "search for an interface's structure with the learned potential PET-MAD, 2 runs (132 atoms): 613 to 901 s each on 32 vCPUs (AMD EPYC, Intel Xeon).", "first relaxation of a capacitor with the learned potential PET-MAD, 5 runs (168 to 204 atoms): 23 to 46 s each on 8 vCPUs (AMD EPYC, Intel Xeon).", "r²SCAN+rVV10 relaxation of a capacitor in VASP, with steps from PET-MAD, 9 runs (168 to 204 atoms): 858 to 3,271 s each on 32 vCPUs (AMD EPYC, Intel Xeon).", "search for a defect's site with the learned potential PET-MAD, 2 runs (204 atoms): 391 to 393 s each on 32 vCPUs (AMD EPYC).", "r²SCAN+rVV10 single point of a capacitor in VASP, with Bader charges by critic2, 2 runs (204 atoms): 885 to 917 s each on 32 vCPUs (AMD EPYC).", "PBEsol, LDA, RPBE single points of a capacitor in VASP, 2 runs (204 atoms): 638 to 676 s each on 32 vCPUs (AMD EPYC).", "PBEsol single point of a capacitor in VASP, 2 runs (204 atoms): 703 to 857 s each on 32 vCPUs (AMD EPYC).", "r²SCAN+rVV10 single point of a capacitor with spin in VASP, 2 runs (204 atoms): 1,526 to 2,085 s each on 32 vCPUs (AMD EPYC).", "TASK single point of a capacitor in VASP (204 atoms): 619 s on 32 vCPUs (AMD EPYC).", "r²SCAN+rVV10 band edges and Berry phase of a crystal that repeats the film's middle in VASP (4 atoms): 45 s on 32 vCPUs (AMD EPYC)."]}